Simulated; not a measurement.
{"series": "Wet etching by HF with HCl, with 3 further water molecules: Si–OSi(OH)₃, with OH or CH₃ on the centre", "what_changes": "the number of CH₃ groups on the centre", "about": "These values are gathered from the members' own records, and the series may have further members that aren't given here. A pair of members is compared in the methods that have both. The methods disagree on it if two put it in opposite orders, each by more than any stated margin, and it's otherwise too close to tell if one is within that margin. Signs are counted likewise. A percentage is null where the mean size is within the margin. Agreement between methods doesn't show that they're right.", "quantities": [{"quantity": "the free-energy barrier at 25 °C, in kJ/mol, as the largest rise from the separate reactants, their complex or an intermediate", "methods_and_checks": ["Each cluster is a free molecule, whose name gives the bond that breaks after a dash, or as atoms 1 and 2 of its SMILES, and one step's rate isn't a film's etch rate. The functionals' values are def2-TZVPD single points by PySCF 2.15.1, in SMD water unless another continuum is named, on B3LYP-D4's structures, which a learned potential proposed, and with B3LYP-D4's vibrations. Any CCSD(T) is Psi4 1.11's DLPNO, with MP2's correction to the basis limit and ωB97M-V's solvation. The separate reactants are the cluster alone, and the etchant with its waters, each at 1 mol/L but for water, which is pure. Every method's barrier is along the path whose top is the lowest found by ωB97M-V, though it may start from a minimum beside that path, and every method's highest free energy is on that same path, which needn't be the lowest by the other methods. These calculations missed their check against measurements. ωB97M-V's barriers are 13 kJ/mol (17%) off on average for molecules in water, and order 49 of 53 clearly different pairs rightly, but its differences are about as far off as the measured ones are large. Against films' etch rates it's 27 kJ/mol (30%) off for Si, Ge and their compounds, and 44 (54%) too low for metals' oxides. It orders only 24 of 35 clear pairs of films rightly, and wrongly makes nitride faster than silica in dilute HF, and Ge slower than Si in H₂O₂.", "The etchant's parts start together, and the cost of bringing them together from a dilute bath is left out."], "members": [{"member": "Si(OH)₃–OSi(OH)₃", "note": "Associative. Its zero leaves out the coming together of Cl⁻, H₃O⁺ and HF from a dilute bath, whose free energy is +45 kJ/mol by ωB97M-V at 1 mol/L, from three waters round each.", "ωB97M-V": 48.8, "PBE0-D3(BJ)": 49.5, "r²SCAN-D4": 42.8, "LC-ωPBE-D3(BJ)": 53.5, "ωB97M-V in C-PCM": 51.2}, {"member": "Si(CH₃)(OH)₂–OSi(OH)₃", "note": "Associative. Its zero leaves out the coming together of Cl⁻, H₃O⁺ and HF from a dilute bath, whose free energy is +45 kJ/mol by ωB97M-V at 1 mol/L, from three waters round each.", "ωB97M-V": 42.3, "PBE0-D3(BJ)": 47.1, "r²SCAN-D4": 41.0, "LC-ωPBE-D3(BJ)": 48.5, "ωB97M-V in C-PCM": 42.8}, {"member": "Si(CH₃)₂(OH)–OSi(OH)₃", "note": "Associative. Its zero leaves out the coming together of Cl⁻, H₃O⁺ and HF from a dilute bath, whose free energy is +45 kJ/mol by ωB97M-V at 1 mol/L, from three waters round each.", "ωB97M-V": 53.5, "PBE0-D3(BJ)": 61.6, "r²SCAN-D4": 54.1, "LC-ωPBE-D3(BJ)": 58.2, "ωB97M-V in C-PCM": 55.0}, {"member": "Si(CH₃)₃–OSi(OH)₃", "note": "Direct. Its zero leaves out the coming together of Cl⁻, H₃O⁺ and HF from a dilute bath, whose free energy is +45 kJ/mol by ωB97M-V at 1 mol/L, from three waters round each.", "ωB97M-V": 87.3, "PBE0-D3(BJ)": 98.1, "r²SCAN-D4": 94.9, "LC-ωPBE-D3(BJ)": 95.3, "ωB97M-V in C-PCM": 91.1}], "agreement": {"margin": 4.0, "all methods": {"on_each_member's_sign": {"agree": 4, "disagree": 0}, "on_each_pair's_order": {"agree": 4, "disagree": 0, "too_close_to_tell": 2}}, "PBE0-D3(BJ) against ωB97M-V": {"on_each_member's_sign": {"agree": 4, "disagree": 0}, "on_each_pair's_order": {"agree": 5, "disagree": 0, "too_close_to_tell": 1}, "mean_difference": 6.1, "mean_absolute_difference_as_percent_of_the_mean_size": 10.5, "mean_absolute_difference_in_changes_between_members_as_percent_of_their_mean_size": 24.1}, "r²SCAN-D4 against ωB97M-V": {"on_each_member's_sign": {"agree": 4, "disagree": 0}, "on_each_pair's_order": {"agree": 5, "disagree": 0, "too_close_to_tell": 1}, "mean_difference": 0.225, "mean_absolute_difference_as_percent_of_the_mean_size": 6.7, "mean_absolute_difference_in_changes_between_members_as_percent_of_their_mean_size": 30.6}, "LC-ωPBE-D3(BJ) against ωB97M-V": {"on_each_member's_sign": {"agree": 4, "disagree": 0}, "on_each_pair's_order": {"agree": 6, "disagree": 0}, "mean_difference": 5.9, "mean_absolute_difference_as_percent_of_the_mean_size": 10.2, "mean_absolute_difference_in_changes_between_members_as_percent_of_their_mean_size": 8.2}, "ωB97M-V in C-PCM against ωB97M-V": {"on_each_member's_sign": {"agree": 4, "disagree": 0}, "on_each_pair's_order": {"agree": 5, "disagree": 0, "too_close_to_tell": 1}, "mean_difference": 2.05, "mean_absolute_difference_as_percent_of_the_mean_size": 3.5, "mean_absolute_difference_in_changes_between_members_as_percent_of_their_mean_size": 7.7}}}, {"quantity": "the path's highest free energy above the separate reactants at 25 °C, in kJ/mol", "methods_and_checks": ["Each cluster is a free molecule, whose name gives the bond that breaks after a dash, or as atoms 1 and 2 of its SMILES, and one step's rate isn't a film's etch rate. The functionals' values are def2-TZVPD single points by PySCF 2.15.1, in SMD water unless another continuum is named, on B3LYP-D4's structures, which a learned potential proposed, and with B3LYP-D4's vibrations. Any CCSD(T) is Psi4 1.11's DLPNO, with MP2's correction to the basis limit and ωB97M-V's solvation. The separate reactants are the cluster alone, and the etchant with its waters, each at 1 mol/L but for water, which is pure. Every method's barrier is along the path whose top is the lowest found by ωB97M-V, though it may start from a minimum beside that path, and every method's highest free energy is on that same path, which needn't be the lowest by the other methods. These calculations missed their check against measurements. ωB97M-V's barriers are 13 kJ/mol (17%) off on average for molecules in water, and order 49 of 53 clearly different pairs rightly, but its differences are about as far off as the measured ones are large. Against films' etch rates it's 27 kJ/mol (30%) off for Si, Ge and their compounds, and 44 (54%) too low for metals' oxides. It orders only 24 of 35 clear pairs of films rightly, and wrongly makes nitride faster than silica in dilute HF, and Ge slower than Si in H₂O₂.", "The etchant's parts start together, and the cost of bringing them together from a dilute bath is left out."], "members": [{"member": "Si(OH)₃–OSi(OH)₃", "ωB97M-V": 48.8, "PBE0-D3(BJ)": 49.5, "r²SCAN-D4": 42.8, "LC-ωPBE-D3(BJ)": 53.5, "ωB97M-V in C-PCM": 51.2}, {"member": "Si(CH₃)(OH)₂–OSi(OH)₃", "ωB97M-V": 42.3, "PBE0-D3(BJ)": 47.1, "r²SCAN-D4": 41.0, "LC-ωPBE-D3(BJ)": 48.5, "ωB97M-V in C-PCM": 42.8}, {"member": "Si(CH₃)₂(OH)–OSi(OH)₃", "ωB97M-V": 53.5, "PBE0-D3(BJ)": 57.4, "r²SCAN-D4": 50.9, "LC-ωPBE-D3(BJ)": 58.2, "ωB97M-V in C-PCM": 55.0}, {"member": "Si(CH₃)₃–OSi(OH)₃", "ωB97M-V": 87.3, "PBE0-D3(BJ)": 98.1, "r²SCAN-D4": 94.9, "LC-ωPBE-D3(BJ)": 95.3, "ωB97M-V in C-PCM": 91.1}], "agreement": {"margin": 4.0, "all methods": {"on_each_member's_sign": {"agree": 4, "disagree": 0}, "on_each_pair's_order": {"agree": 4, "disagree": 0, "too_close_to_tell": 2}}, "PBE0-D3(BJ) against ωB97M-V": {"on_each_member's_sign": {"agree": 4, "disagree": 0}, "on_each_pair's_order": {"agree": 5, "disagree": 0, "too_close_to_tell": 1}, "mean_difference": 5.05, "mean_absolute_difference_as_percent_of_the_mean_size": 8.7, "mean_absolute_difference_in_changes_between_members_as_percent_of_their_mean_size": 22.3}, "r²SCAN-D4 against ωB97M-V": {"on_each_member's_sign": {"agree": 4, "disagree": 0}, "on_each_pair's_order": {"agree": 5, "disagree": 0, "too_close_to_tell": 1}, "mean_difference": -0.575, "mean_absolute_difference_as_percent_of_the_mean_size": 7.5, "mean_absolute_difference_in_changes_between_members_as_percent_of_their_mean_size": 30.1}, "LC-ωPBE-D3(BJ) against ωB97M-V": {"on_each_member's_sign": {"agree": 4, "disagree": 0}, "on_each_pair's_order": {"agree": 6, "disagree": 0}, "mean_difference": 5.9, "mean_absolute_difference_as_percent_of_the_mean_size": 10.2, "mean_absolute_difference_in_changes_between_members_as_percent_of_their_mean_size": 8.2}, "ωB97M-V in C-PCM against ωB97M-V": {"on_each_member's_sign": {"agree": 4, "disagree": 0}, "on_each_pair's_order": {"agree": 5, "disagree": 0, "too_close_to_tell": 1}, "mean_difference": 2.05, "mean_absolute_difference_as_percent_of_the_mean_size": 3.5, "mean_absolute_difference_in_changes_between_members_as_percent_of_their_mean_size": 7.7}}}]}